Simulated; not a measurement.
{"material": "Fm-3m LaSb(100) on F-43m BN(110)", "family": "metals on semiconductors and insulators", "design": {"substrate": "BN F-43m", "film": "LaSb", "fit": 1}, "method": "One abrupt interface between two stoichiometric slabs in vacuum, at 0 K, with the film strained to the substrate. Indices are on the axes of each space group's standard setting. Each crystal was relaxed beforehand in r²SCAN+rVV10 in VASP. The learned potential PET-MAD ranked its faces and endings, and with D3 chose the arrangement, and but for magnetic metals and some other magnets set the film's thinning and inner displacements and each slab's far face, which DFT holds as they are. r²SCAN+rVV10 in our DFT code (PAW, 480 eV, dipole correction) relaxed up to 6 Å on each side of the interface, and the same atoms of each slab alone, for up to three pairs of endings. The values are those of the pair with the highest work of separation less the cost of its two cuts, which is the potential's less what the bare slabs gain in DFT. Band edges are those of the unstrained bulk crystals in HSE06, plus any spin–orbit shift from r²SCAN in VASP, lined up by the atoms' potentials in each slab's middle, and followed to the interface along any field there.", "check_against_measurements": {"summary": "The barriers were compared with published measurements on 249 pairs, whatever face was measured and with a pair's two barriers related by its measured gap, and were 0.45 eV off for electrons and 0.53 for holes (root mean square), with the largest misses on wide gaps. Their differences between two substrates under one metal beat predicting none, though for electrons only narrowly without the gaps of over 5 eV, but those between two metals on one substrate didn't: they were 0.44 eV off against 0.38, though 70% of those measured at 0.2 eV or more had the right sign. The works were compared with those of 62 pairs, mostly from liquid drops on ceramics or glass and then raised by 28% (the median by which the solid metals' calculated surface energies exceed their liquids' measured surface tensions), and were 0.76 J/m² too high on average, most of all on nitrides, SiC and diamond, and their differences were worse than predicting none (1.04 against 0.54 J/m²). The dipole is unchecked. Where two metals' barriers were calculated to differ by 0.65 eV or more, the measured difference was typically a third of that, so a ranking of metals is the calculation's, and may not hold in real contacts. The 25 electron barriers that were calculated at 0.6 eV or less, with 1.5 eV or more for holes, were 0.5 eV too low on average. About a fifth of the library was added after this comparison: most of its magnets, ordered alloys and semimetals, every crystal of over 24 atoms, and those with Pr, Nd or a noble gas. Eleven electron barriers with those metals, seven of them Cr's, were then 0.77 eV off, or 0.43 without Cr on BN, which was 2.2 eV too low. Three more were stopped unfinished.", "properties": {"electron barrier": {"bar": "missed, with an error in a change of substrate of 0.63 eV, against a bar of 0.40 and 1.31 for predicting no change", "least_change_taken_as_resolved": "0.65 eV"}, "hole barrier": {"bar": "missed, with an error in a change of substrate of 0.80 eV, against a bar of 0.40 and 1.71 for predicting no change", "least_change_taken_as_resolved": "0.8 eV"}}, "failed": {"a barrier's change between two metals on one substrate": "an error of 0.44 eV, against a bar of 0.40 and 0.38 for predicting no change", "work of separation": "an error in a change of 1.04 J/m², against a bar of 0.45 and 0.54 for predicting no change"}}, "known_limit": "Against measurements of liquid metals on crystals with a gap, this method's works of separation did worse than predicting no change. They are those of ideal, clean faces, and can be many times the measured ones, above all on diamond, SiC and nitrides. Our DFT code often warns that a k-mesh, which is shifted off Γ, lacks the crystal's symmetry. For 107 bulk crystals with that warning, the HSE06 gaps were within 0.1 eV of VASP's. Its effect on the slabs is untested.", "warnings": ["Nothing tests how far the two crystals would react in time, or whether this interface could be grown. Other faces, endings or oxygen contents can give very different values."], "caution": "Some of these results are doubtful; see the notes after them.", "substrate": {"formula": "BN", "space_group": "F-43m", "lattice_lengths_A": [3.611, 3.611, 3.611], "face": "(110)", "cells_in_the_ending": 1, "outer_planes_before_relaxing": "BN, BN at 1.3 Å, BN at 2.6 Å", "on_the_relaxed_bare_face": "each element's outermost atom lies at a depth of 0.0 Å for N and 0.2 Å for B", "hse06_gap_eV": 5.79, "r2scan_rvv10_gap_without_spin_orbit_coupling_eV": 4.96, "spin_orbit_coupling_included": false, "bare_ionisation_energy_eV": 7.96, "bare_electron_affinity_eV": 2.17}, "film": {"formula": "LaSb", "space_group": "Fm-3m", "lattice_lengths_A": [6.539, 6.539, 6.539], "face": "(100)", "cells_in_the_ending": 1, "outer_planes_before_relaxing": "LaSb, LaSb at 3.3 Å", "on_the_relaxed_bare_face": "each element's outermost atom lies at a depth of 0.0 Å for Sb and 0.1 Å for La", "note": "The lattice lengths are the unstrained crystal's, and the bare levels the strained film's.", "bare_work_function_eV": 3.8}, "fit": "4 cells of LaSb(100) on 9 of BN(110), with [001] along [1-11], in 83.0 Å² and 230 atoms; the film is strained by +1.4% and −4.4% in the plane and +0.6% along its normal", "values": {"electron_barrier_eV": 2.18, "hole_barrier_eV": 3.61, "work_of_separation_J_per_m2": 0.51, "shortest_distance_across_A": 2.53, "interface_dipole_eV": -0.55}, "standard_errors": {}, "definitions": {"electron_barrier_eV": "The substrate's conduction edge less the Fermi level.", "hole_barrier_eV": "The Fermi level less the substrate's valence edge.", "work_of_separation_J_per_m2": "The energy to part the interface into two relaxed slabs, with the film still strained.", "shortest_distance_across_A": "The shortest distance between an atom of the substrate and one of the film.", "interface_dipole_eV": "How far joining raises the film's levels against the substrate's, from where a common vacuum level puts them."}, "search": ["the learned potential PET-MAD, with D3's dispersion, relaxed 32 placings, and has a work of separation of 0.67 J/m² for this one", "BN ends, before relaxing and in one cell of its face, in BN, BN at 1.3 Å, BN at 2.6 Å", "LaSb ends, before relaxing and in one cell of its face, in LaSb, LaSb at 3.3 Å"], "other_endings": [], "bonding": "shortest distance across 2.53 Å (Sb–B, the film's atom first); contacts within 1.17 times their covalent radii and 0.7 Å of both atoms' shortest: Sb–B 1.2 per nm² at 2.53 Å, La–N 7.2 per nm² at 2.72–2.99 Å, La–B 6.0 per nm² at 2.93–3.39 Å", "structure": {"cell_A": [[-5.106, 3.611, 0.0], [-7.659, -10.832, 0.0], [0.0, 0.0, 40.32]], "symbols": "B N B N B N B N B N B N B N B N B N B N B N B N B N B N B N B N B N B N B N B N B N B N B N B N B N B N B N B N B N B N B N B N B N B N B N B N B N B N B N B N B N B N B N B N B N B N B N B N B N B N B N B N B N B N B N B N B N B N B N B N B N B N B N B N B N B N B N B N B N B N B N B N B N B N B N B N B N B N B N B N B N B N B N B N B N B N B N B N B N B N B N B N B N B N B N B N B N B N B N La Sb La Sb La Sb La Sb La Sb La Sb La Sb La Sb La Sb La Sb La Sb La Sb La Sb La Sb La Sb La Sb", "substrate_atoms": 198, "positions_from_the_learned_potential_A": [[-10.21, -3.8, 7.63], [-8.94, -4.46, 7.41], [-8.94, -5.42, 8.63], [-10.21, -6.3, 8.65], [-10.21, -7.22, 9.97], [-8.94, -4.51, 9.95], [-8.94, -5.42, 11.22], [-10.21, -6.32, 11.22], [-5.11, -7.22, 12.5], [-8.94, -4.51, 12.5], [-8.94, -5.42, 13.78], [-10.21, -6.32, 13.78], [-10.21, -7.22, 15.05], [-8.94, -4.51, 15.05], [-8.94, -5.42, 16.33], [-10.21, -6.32, 16.33], [-10.21, -7.22, 17.57], [-8.94, -4.5, 17.58], [-8.94, -5.39, 18.87], [-10.22, -6.26, 18.89], [-10.21, -7.35, 19.89], [-8.94, -4.42, 20.09], [-7.66, -3.8, 7.63], [-6.38, -4.46, 7.41], [-6.38, -5.42, 8.63], [-7.66, -6.3, 8.65], [-7.66, -7.22, 9.97], [-6.38, -4.51, 9.95], [-6.38, -5.42, 11.22], [-7.66, -6.32, 11.22], [-7.66, -3.61, 12.5], [-6.38, -4.51, 12.5], [-6.38, -5.42, 13.78], [-7.66, -6.32, 13.78], [-7.66, -7.22, 15.05], [-6.38, -4.51, 15.05], [-6.38, -5.42, 16.33], [-7.66, -6.32, 16.33], [-7.66, -7.21, 17.57], [-6.38, -4.5, 17.59], [-6.39, -5.41, 18.87], [-7.67, -6.28, 18.89], [-7.67, -7.34, 19.93], [-6.39, -4.45, 20.16], [-7.66, -0.19, 7.63], [-6.38, -0.85, 7.41], [-6.38, -1.81, 8.63], [-7.66, -2.69, 8.65], [-7.66, -3.61, 9.97], [-6.38, -0.9, 9.95], [-6.38, -1.81, 11.22], [-7.66, -2.71, 11.22], [-2.55, -3.61, 12.5], [-6.38, -0.9, 12.5], [-6.38, -1.81, 13.78], [-7.66, -2.71, 13.78], [-7.66, -3.61, 15.05], [-6.38, -0.9, 15.05], [-6.38, -1.81, 16.33], [-7.66, -2.71, 16.33], [-7.66, -3.61, 17.56], [-6.38, -0.9, 17.6], [-6.38, -1.82, 18.88], [-7.65, -2.69, 18.88], [-7.66, -3.79, 19.88], [-6.39, -0.89, 20.2], [-5.11, -3.8, 7.63], [-3.83, -4.46, 7.41], [-8.94, -1.81, 8.63], [-5.11, -6.3, 8.65], [-10.21, -3.61, 9.97], [-3.83, -4.51, 9.95], [-3.83, -5.42, 11.22], [-5.11, -6.32, 11.22], [-5.11, -3.61, 12.5], [-3.83, -4.51, 12.5], [-3.83, -5.42, 13.78], [-5.11, -6.32, 13.78], [-5.11, -7.22, 15.05], [-3.83, -4.51, 15.05], [-3.83, -5.42, 16.33], [-5.11, -6.32, 16.33], [-10.21, -3.61, 17.56], [-3.83, -4.51, 17.59], [-8.93, -1.8, 18.87], [-5.11, -6.28, 18.87], [-10.21, -3.75, 19.88], [-3.83, -4.49, 20.11], [-5.11, -0.19, 7.63], [-3.83, -0.85, 7.41], [-3.83, -1.81, 8.63], [-5.11, -2.69, 8.65], [-5.11, -3.61, 9.97], [-3.83, -0.9, 9.95], [-3.83, -1.81, 11.22], [-5.11, -2.71, 11.22], [-5.11, -0.0, 12.5], [-3.83, -0.9, 12.5], [-3.83, -1.81, 13.78], [-5.11, -2.71, 13.78], [-5.11, -3.61, 15.05], [-3.83, -0.9, 15.05], [-3.83, -1.81, 16.33], [-5.11, -2.71, 16.33], [-5.1, -3.62, 17.56], [-3.82, -0.9, 17.61], [-3.82, -1.81, 18.9], [-5.09, -2.69, 18.91], [-5.1, -3.8, 19.93], [-3.81, -0.86, 20.18], [-5.11, 3.42, 7.63], [-11.49, -8.07, 7.41], [-3.83, 1.8, 8.63], [-5.11, 0.92, 8.65], [-5.11, -0.0, 9.97], [-3.83, 2.71, 9.95], [-3.83, 1.81, 11.22], [-5.11, 0.9, 11.22], [-0.0, -0.0, 12.5], [-3.83, 2.71, 12.5], [-3.83, 1.81, 13.78], [-5.11, 0.9, 13.78], [-5.11, -0.0, 15.05], [-3.83, 2.71, 15.05], [-3.83, 1.81, 16.33], [-5.11, 0.9, 16.33], [-5.1, -0.0, 17.58], [-11.49, -8.12, 17.62], [-3.83, 1.82, 18.92], [-5.1, 0.92, 18.96], [-5.1, -0.17, 20.02], [-11.47, -8.01, 20.19], [-2.55, -0.19, 7.63], [-1.28, -0.85, 7.41], [-6.38, 1.8, 8.63], [-2.55, -2.69, 8.65], [-7.66, -0.0, 9.97], [-1.28, -0.9, 9.95], [-6.38, 1.81, 11.22], [-2.55, -2.71, 11.22], [-2.55, -0.0, 12.5], [-1.28, -0.9, 12.5], [-6.38, 1.81, 13.78], [-2.55, -2.71, 13.78], [-2.55, -3.61, 15.05], [-1.28, -0.9, 15.05], [-1.28, -1.81, 16.33], [-2.55, -2.71, 16.33], [-7.66, -0.01, 17.57], [-1.28, -0.91, 17.62], [-6.38, 1.8, 18.92], [-2.54, -2.7, 18.92], [-7.66, -0.22, 19.91], [-1.29, -0.84, 20.19], [-10.21, -7.41, 7.63], [-8.94, -8.07, 7.41], [-8.94, -9.03, 8.63], [-2.55, 0.92, 8.65], [-2.55, -0.0, 9.97], [-8.94, -8.13, 9.95], [-8.94, -9.03, 11.22], [-2.55, 0.9, 11.22], [-10.21, -7.22, 12.5], [-8.94, -8.12, 12.5], [-8.94, -9.03, 13.78], [-2.55, 0.9, 13.78], [-2.55, -0.0, 15.05], [-8.94, -8.12, 15.05], [-8.94, -9.03, 16.33], [-2.55, 0.9, 16.33], [-2.56, -0.01, 17.58], [-8.94, -8.12, 17.61], [-8.94, -9.01, 18.91], [-2.56, 0.94, 18.92], [-2.56, -0.17, 19.91], [-8.95, -8.0, 20.16], [-7.66, -7.41, 7.63], [-6.38, -8.07, 7.41], [-11.49, -5.42, 8.63], [-7.66, -9.91, 8.65], [-5.11, 3.61, 9.97], [-6.38, -8.13, 9.95], [-11.49, -5.42, 11.22], [-7.66, -9.93, 11.22], [-7.66, -7.22, 12.5], [-6.38, -8.12, 12.5], [-11.49, -5.42, 13.78], [-7.66, -9.93, 13.78], [0.0, 0.0, 15.05], [-6.38, -8.12, 15.05], [-6.38, -9.03, 16.33], [-7.66, -9.93, 16.33], [-7.66, -10.83, 17.59], [-6.39, -8.12, 17.62], [-6.39, -9.0, 18.91], [-7.67, -9.88, 18.96], [-5.11, 3.48, 20.0], [-6.38, -7.99, 20.19], [-4.2, -4.14, 32.73], [-6.76, -2.34, 32.91], [-6.75, -2.34, 29.59], [-4.2, -4.15, 29.57], [-4.2, -4.11, 26.33], [-6.77, -2.32, 26.3], [-6.77, -2.21, 22.88], [-4.25, -4.02, 23.23], [-8.03, -9.56, 32.73], [-10.58, -7.76, 32.91], [-10.58, -7.75, 29.59], [-8.03, -9.56, 29.57], [-8.02, -9.59, 26.28], [-10.57, -7.77, 26.33], [-10.54, -7.86, 22.84], [-7.98, -9.64, 23.11], [-8.67, -5.04, 32.73], [-6.12, -6.85, 32.91], [-6.11, -6.85, 29.59], [-8.67, -5.05, 29.57], [-8.66, -5.05, 26.3], [-6.11, -6.86, 26.33], [-6.11, -6.89, 23.01], [-8.68, -5.13, 23.16], [-4.84, 0.37, 32.73], [-2.29, -1.44, 32.91], [-2.28, -1.44, 29.59], [-4.84, 0.37, 29.57], [-4.84, 0.39, 26.28], [-2.3, -1.42, 26.34], [-2.32, -1.36, 22.76], [-4.89, 0.44, 23.12]], "relaxed_positions_A": [[-10.21, -3.8, 7.63], [-8.94, -4.46, 7.41], [-8.94, -5.42, 8.63], [-10.21, -6.3, 8.65], [-10.21, -7.22, 9.97], [-8.94, -4.51, 9.95], [-8.94, -5.42, 11.22], [-10.21, -6.32, 11.22], [-5.11, -7.22, 12.5], [-8.94, -4.51, 12.5], [-8.94, -5.42, 13.78], [-10.21, -6.32, 13.78], [-10.21, -7.22, 15.05], [-8.94, -4.51, 15.05], [-8.94, -5.42, 16.33], [-10.21, -6.32, 16.33], [-10.22, -7.23, 17.58], [-8.94, -4.51, 17.58], [-8.95, -5.41, 18.89], [-10.23, -6.27, 18.89], [-10.22, -7.36, 19.88], [-8.95, -4.42, 20.07], [-7.66, -3.8, 7.63], [-6.38, -4.46, 7.41], [-6.38, -5.42, 8.63], [-7.66, -6.3, 8.65], [-7.66, -7.22, 9.97], [-6.38, -4.51, 9.95], [-6.38, -5.42, 11.22], [-7.66, -6.32, 11.22], [-7.66, -3.61, 12.5], [-6.38, -4.51, 12.5], [-6.38, -5.42, 13.78], [-7.66, -6.32, 13.78], [-7.66, -7.22, 15.05], [-6.38, -4.51, 15.05], [-6.38, -5.42, 16.33], [-7.66, -6.32, 16.33], [-7.67, -7.23, 17.58], [-6.38, -4.51, 17.59], [-6.39, -5.41, 18.89], [-7.67, -6.28, 18.88], [-7.68, -7.33, 19.96], [-6.4, -4.46, 20.14], [-7.66, -0.19, 7.63], [-6.38, -0.85, 7.41], [-6.38, -1.81, 8.63], [-7.66, -2.69, 8.65], [-7.66, -3.61, 9.97], [-6.38, -0.9, 9.95], [-6.38, -1.81, 11.22], [-7.66, -2.71, 11.22], [-2.55, -3.61, 12.5], [-6.38, -0.9, 12.5], [-6.38, -1.81, 13.78], [-7.66, -2.71, 13.78], [-7.66, -3.61, 15.05], [-6.38, -0.9, 15.05], [-6.38, -1.81, 16.33], [-7.66, -2.71, 16.33], [-7.66, -3.62, 17.56], [-6.37, -0.91, 17.61], [-6.36, -1.83, 18.91], [-7.65, -2.7, 18.85], [-7.67, -3.8, 19.87], [-6.4, -0.94, 20.19], [-5.11, -3.8, 7.63], [-3.83, -4.46, 7.41], [-8.94, -1.81, 8.63], [-5.11, -6.3, 8.65], [-10.21, -3.61, 9.97], [-3.83, -4.51, 9.95], [-3.83, -5.42, 11.22], [-5.11, -6.32, 11.22], [-5.11, -3.61, 12.5], [-3.83, -4.51, 12.5], [-3.83, -5.42, 13.78], [-5.11, -6.32, 13.78], [-5.11, -7.22, 15.05], [-3.83, -4.51, 15.05], [-3.83, -5.42, 16.33], [-5.11, -6.32, 16.33], [-10.22, -3.62, 17.57], [-3.83, -4.52, 17.57], [-8.93, -1.82, 18.86], [-5.12, -6.28, 18.85], [-10.21, -3.75, 19.86], [-3.82, -4.54, 20.08], [-5.11, -0.19, 7.63], [-3.83, -0.85, 7.41], [-3.83, -1.81, 8.63], [-5.11, -2.69, 8.65], [-5.11, -3.61, 9.97], [-3.83, -0.9, 9.95], [-3.83, -1.81, 11.22], [-5.11, -2.71, 11.22], [-5.11, 0.0, 12.5], [-3.83, -0.9, 12.5], [-3.83, -1.81, 13.78], [-5.11, -2.71, 13.78], [-5.11, -3.61, 15.05], [-3.83, -0.9, 15.05], [-3.83, -1.81, 16.33], [-5.11, -2.71, 16.33], [-5.1, -3.62, 17.59], [-3.82, -0.91, 17.61], [-3.81, -1.83, 18.93], [-5.09, -2.71, 18.91], [-5.09, -3.8, 20.0], [-3.78, -0.92, 20.17], [-5.11, 3.42, 7.63], [-11.49, -8.07, 7.41], [-3.83, 1.8, 8.63], [-5.11, 0.92, 8.65], [-5.11, -0.0, 9.97], [-3.83, 2.71, 9.95], [-3.83, 1.81, 11.22], [-5.11, 0.9, 11.22], [0.0, 0.0, 12.5], [-3.83, 2.71, 12.5], [-3.83, 1.81, 13.78], [-5.11, 0.9, 13.78], [-5.11, 0.0, 15.05], [-3.83, 2.71, 15.05], [-3.83, 1.81, 16.33], [-5.11, 0.9, 16.33], [-5.1, -0.0, 17.64], [-11.49, -8.13, 17.62], [-3.84, 1.79, 18.97], [-5.1, 0.9, 18.97], [-5.09, -0.15, 20.24], [-11.46, -8.05, 20.19], [-2.55, -0.19, 7.63], [-1.28, -0.85, 7.41], [-6.38, 1.8, 8.63], [-2.55, -2.69, 8.65], [-7.66, -0.0, 9.97], [-1.28, -0.9, 9.95], [-6.38, 1.81, 11.22], [-2.55, -2.71, 11.22], [-2.55, 0.0, 12.5], [-1.28, -0.9, 12.5], [-6.38, 1.81, 13.78], [-2.55, -2.71, 13.78], [-2.55, -3.61, 15.05], [-1.28, -0.9, 15.05], [-1.28, -1.81, 16.33], [-2.55, -2.71, 16.33], [-7.65, -0.01, 17.58], [-1.27, -0.91, 17.62], [-6.36, 1.77, 18.96], [-2.54, -2.73, 18.91], [-7.66, -0.26, 19.92], [-1.29, -0.89, 20.18], [-10.21, -7.41, 7.63], [-8.94, -8.07, 7.41], [-8.94, -9.03, 8.63], [-2.55, 0.92, 8.65], [-2.55, -0.0, 9.97], [-8.94, -8.13, 9.95], [-8.94, -9.03, 11.22], [-2.55, 0.9, 11.22], [-10.21, -7.22, 12.5], [-8.94, -8.12, 12.5], [-8.94, -9.03, 13.78], [-2.55, 0.9, 13.78], [-2.55, 0.0, 15.05], [-8.94, -8.12, 15.05], [-8.94, -9.03, 16.33], [-2.55, 0.9, 16.33], [-2.55, -0.02, 17.59], [-8.94, -8.13, 17.6], [-8.94, -9.04, 18.94], [-2.55, 0.91, 18.92], [-2.54, -0.2, 19.92], [-8.96, -8.02, 20.14], [-7.66, -7.41, 7.63], [-6.38, -8.07, 7.41], [-11.49, -5.42, 8.63], [-7.66, -9.91, 8.65], [-5.11, 3.61, 9.97], [-6.38, -8.13, 9.95], [-11.49, -5.42, 11.22], [-7.66, -9.93, 11.22], [-7.66, -7.22, 12.5], [-6.38, -8.12, 12.5], [-11.49, -5.42, 13.78], [-7.66, -9.93, 13.78], [0.0, 0.0, 15.05], [-6.38, -8.12, 15.05], [-6.38, -9.03, 16.33], [-7.66, -9.93, 16.33], [-7.66, -10.84, 17.63], [-6.4, -8.12, 17.6], [-6.41, -9.02, 18.93], [-7.67, -9.9, 18.96], [-5.11, 3.54, 20.22], [-6.38, -7.99, 20.17], [-4.23, -4.32, 32.49], [-6.79, -2.52, 32.67], [-6.78, -2.52, 29.35], [-4.24, -4.32, 29.32], [-4.26, -4.26, 26.12], [-6.83, -2.46, 26.04], [-6.88, -2.36, 22.74], [-4.37, -4.12, 22.98], [-8.06, -9.73, 32.49], [-10.62, -7.93, 32.67], [-10.61, -7.93, 29.35], [-8.06, -9.74, 29.32], [-8.02, -9.8, 26.0], [-10.57, -7.99, 26.05], [-10.45, -8.02, 22.72], [-7.92, -9.89, 22.65], [-8.7, -5.22, 32.49], [-6.15, -7.03, 32.67], [-6.14, -7.03, 29.35], [-8.7, -5.23, 29.32], [-8.67, -5.25, 26.12], [-6.11, -7.07, 26.11], [-6.05, -7.1, 22.92], [-8.6, -5.38, 22.96], [-4.87, 0.19, 32.49], [-2.32, -1.61, 32.67], [-2.32, -1.61, 29.35], [-4.87, 0.19, 29.32], [-4.9, 0.22, 26.01], [-2.34, -1.57, 26.01], [-2.46, -1.5, 22.59], [-4.98, 0.38, 22.71]], "largest_force_eV_per_A": 0.081}, "notes_on_the_results": {"warnings": ["LaSb has few states at its Fermi level, which its faces, strain or doping can therefore move, and it's calculated without spin–orbit coupling."]}, "run_times": ["structure search with the learned potential PET-MAD and D3 (230 atoms): 838 s on 16 vCPUs (AMD EPYC).", "r²SCAN+rVV10 potentials and edges of a bulk crystal in our DFT code (2 atoms): 5 s on 16 vCPUs (AMD EPYC).", "HSE06 band edges of a bulk crystal in our DFT code (2 atoms): 6 s on 16 vCPUs (AMD EPYC).", "r²SCAN+rVV10 relaxation of a slab in our DFT code, 4 runs (32 to 230 atoms): 73 to 2,953 s each on 16 vCPUs (Intel Xeon).", "r²SCAN+rVV10 single point of a slab in our DFT code, 2 runs (198 to 230 atoms): 183 to 565 s each on 60 vCPUs (AMD EPYC, Intel Xeon).", "r²SCAN+rVV10 single point of a slab in our DFT code (32 atoms): 264 s on 16 vCPUs (Intel Xeon)."]}